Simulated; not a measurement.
{"property": "local vibrational modes of a defect", "host": "wurtzite AlN", "formula": "AlN", "defect": "O on a site of N paired with a vacancy of Al", "symbol": "O_N–v_Al", "charge": "-1", "space_group_of_the_host": "P6_3mc", "series": ["Local modes of O on a site of N paired with another defect, in wurtzite AlN", "Local modes of O_N–v_Al in wurtzite AlN, by charge", "Local modes of O_N–v_Al(-1) across hosts"], "method": "Every value is calculated by DFT, and not measured, in the plane-wave PAW program VASP 6.6.1, and is in the meta-GGA r²SCAN unless it's under another method's name. The cell has 72 sites, on the lattice of r²SCAN in our DFT code, with one mean-value k-point, a cutoff of 500 eV and the PAW files Al, N_GW_new and O_GW_new. Its charge has a uniform background, and its forces no correction for that. Each run began with a rough one in PBEsol, from neutral atoms, whose mismatch in charge can set off a BRMIX warning there. The form and spin that it starts from were the lowest at this charge in HSE06, in a search of many sites, shapes and spins in our DFT code, on an earlier build, in which this charge is stable for some Fermi levels. That leaves out states whose carrier spreads into the host's bands. Such a search misses a lower form in about 4% of cases. r²SCAN relaxed that start, and moved the light atom (O#1) by ±0.02 Å along three axes. The other force constants began as the perfect supercell's in r²SCAN, with guessed springs for new bonds. Those that a local mode needs were then calculated, by further moves along it, until at least 95% of it lay along calculated moves. That analysis is by our own code. To compare methods, the screened hybrid HSE06 and the GGAs PBEsol and RPBE were each set to relax the defect in that cell, and to move one light atom there along its stiffest axis. All keep that one lattice. Each method's own would change its values. There is no dispersion term, spin–orbit coupling, temperature or zero-point expansion of the lattice.", "lab_check": "For modes of heavier atoms, r²SCAN passed a check against 45 measured lines in semiconductors, with none in an oxide. It found no mode for one. Its harmonic values of the rest were 2.0% off on average and 9% at worst, and its changes between defects in one host were 8% off, with the right sign in 269 of the 270 that were over 3%. HSE06 was about 2% off, and PBEsol and RPBE 3 to 4% too low. Over both H and heavier atoms, 45 isotope shifts were 4.6% off. Most of the measured lines were read in abstracts, reviews and tables, and no mode in a gap of the host's bands was among them.", "known_error": "In 95 defects in oxides, nitrides and other crystals with wide gaps, a cell of about twice this size changed local modes by 0.5% on average and 2.6% at most, but for one that relaxed otherwise. A 2×2×2 k-mesh changed those of about 120 defects by 0.2% on average and 3% at most. Harder PAW files at 950 eV changed 115 defects' modes by 0.5% on average and 7% at most. Moving every atom changed three defects' by at most 0.2%. A mode near a band's edge can count as local in one cell and not in another, and one can be missed if it's weakly localised, above all in a gap, or if it lies mostly on a displaced neighbour. Under 1,000 cm⁻¹ HSE06's values, which come from its forces, are now and then rough. ", "definitions": "A local mode here lies outside the perfect crystal's phonon bands (over 1% above their top, or in a gap and 2.5% clear of them), and has at least 30% of its kinetic energy on the light atoms and their neighbours. The defect's other atoms may have modes of their own, which are given apart, and only where they were calculated and lie over 2% above the bands. The point group is that of the atoms within about 3 Å of the defect, to 0.05 Å. Modes that it makes degenerate are given as one, at their mean, since the cell's shape and its k-points can split them, and can lower the point group too. Wavenumbers are harmonic unless they're called anharmonic, and are for each element's commonest isotope. Whether a mode shows in infrared absorption or Raman scattering isn't calculated. A light atom's force constants and own wavenumbers are with every other atom held, along its three principal axes, and aren't lines of a spectrum. Its quartiles are those of the wavenumbers among which its kinetic energy along that axis is shared once all atoms move. Inside the host's bands these are rough, since they rest mostly on the perfect crystal's force constants, and are no sharp lines. A small v is a vacancy.", "notes": ["PBEsol has no values, as by our test it relaxed to another structure, or put the unpaired electrons elsewhere.", "RPBE has no values, as by our test it relaxed to another structure, or put the unpaired electrons elsewhere."], "structure_in_r²SCAN": {"shape": "One O lies on a 4-fold site of N, with 3 Al at 1.81 to 1.83 Å. A 4-fold site of Al is empty, 2.18 Å from the O.", "point_group": "C1, but within 0.15 Å of Cs", "atoms_Å": {"O#1": "0.000 0.000 0.000", "Al#2": "-1.546 0.648 0.694", "Al#3": "1.558 0.631 0.691", "Al#4": "0.007 -0.274 -1.812", "N#5": "-1.737 -3.073 0.024"}, "largest_force_left_eV/Å": 0.005}, "electrons_in_r²SCAN": {"net_spin_μB": 1, "moments_in_the_atoms'_spheres_μB": {"N#5": 0.51}, "least_gap_within_one_spin_at_the_k_point_eV": 0.26, "energies_of_other_net_spins_above_it_unrelaxed_eV": {"3 μB": 4.67}}, "top_of_the_host's_phonon_bands_in_r²SCAN": "898 cm⁻¹, from the force constants of a perfect cell of 160 sites. Those lack the long-range field of the longest longitudinal optical waves, which may lie higher, or in a gap. Without that field a gap among the optical bands can also close, and a mode in it then isn't listed.", "local_modes": "In r²SCAN none was found about O#1, whose motion is shared among the host's own modes, or only weakly localised.", "light_atoms_in_r²SCAN": [{"atom": "O#1", "neighbours_Å": {"Al#2": 1.815, "Al#3": 1.817, "Al#4": 1.833}, "principal_axes": [{"axis": "1.00 -0.04 -0.07", "force_constant_eV/Å²": 22.8, "own_wavenumber_cm⁻¹": 622, "quartiles_cm⁻¹": [540, 670, 700]}, {"axis": "0.08 0.36 0.93", "force_constant_eV/Å²": 20.7, "own_wavenumber_cm⁻¹": 593, "quartiles_cm⁻¹": [550, 620, 670]}, {"axis": "-0.02 -0.93 0.36", "force_constant_eV/Å²": 8.21, "own_wavenumber_cm⁻¹": 374, "quartiles_cm⁻¹": [270, 350, 420]}]}], "own_wavenumber_of_O#1_along_its_stiffest_axis": {"by_method_cm⁻¹": {"r²SCAN": 622, "HSE06": 621}, "methods'_range_as_%_of_their_mean": 0.2}, "bonds_by_method_Å": {"mean from O#1 to Al#2, Al#3 and Al#4": {"r²SCAN": 1.821, "HSE06": 1.822}}, "host_crystal": {"primitive_cell_Å": ["3.1071 0.0000 0.0000", "-1.5536 2.6908 0.0000", "0.0000 0.0000 4.9789"], "supercell_matrices": {"72 sites": [[-3, -1, -1], [3, 1, -1], [0, -3, 1]]}}, "run_times": ["r²SCAN relaxation, force constants and local modes, in VASP, in the small cell (71 atoms): 1,878 s on 16 vCPUs (Intel Xeon).", "HSE06 relaxation and displacements, in VASP, in the small cell (71 atoms): 912 s on 32 vCPUs (AMD EPYC).", "PBEsol relaxation and displacements, in VASP, in the small cell (71 atoms): 397 s on 16 vCPUs (Intel Xeon).", "RPBE relaxation and displacements, in VASP, in the small cell (71 atoms): 567 s on 16 vCPUs (AMD EPYC).", "r²SCAN single point at another spin, in VASP, in the small cell (71 atoms): 77 s on 16 vCPUs (AMD EPYC)."]}